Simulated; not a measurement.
{"formula": "ScAlSe3", "space_group": "Pnma", "property": "phonon spectrum", "method": {"name": "harmonic phonons by finite displacements in r²SCAN+rVV10", "program": "The DFT code for the forces and phonopy 4.13 for the interpolation, with our own scripts for the force constants and sums", "known_error": "In our tests of r²SCAN on insulators without moments, the highest optical frequency at Γ, without any longitudinal shift, was typically 1.3% from the measured one (91 crystals) and the entropy at 298 K 1.2% (62), with nine in ten within about 6 and 4%, but one soft polar mode was 30% too low."}, "notes": ["The force constants are from frozen waves at 8 distinct wavevectors, on a superlattice that is at least 7 Å across.", "The LO–TO splitting is from Born charges and ε∞ found by perturbation theory with r²SCAN.", "On a superlattice under 10 Å across the displacements may be off by 5% or more, since it has few of the long waves on which they rest.", "The sums over the modes are given whether or not the crystal survives to each temperature, and leave out anharmonicity and thermal expansion.", "An instability between the calculated wavevectors could be missed, as could a weak one to a uniform strain.", "The Debye temperature is that of a Debye spectrum with the same mean frequency, and can lie far from the usual one, which rests on the sound waves.", "The dispersion's lines are in the reciprocal axes of the conventional cell, and run from Γ up to the wave that doubles the primitive cell. A point with * is interpolated, which is least sure for the lowest branches, and can make a real mode imaginary. At ζ = 0 the longitudinal modes have their shift for that direction. On a superlattice under 10 Å across, a low mode with * can be off by half or more, as one was in our test of HfVGe.", "Wavevectors q are in the reciprocal axes of the conventional cell.", "The remaining notes are on the crystal's structure and ground state.", "The gap in r²SCAN+rVV10 is typically 20 to 30% too narrow, by our tests."], "structure": {"cell": {"a": 10.479, "b": 3.844, "c": 12.777}, "sites": [["Sc", "4c", 0.1006, 0.25, 0.1159], ["Al", "4c", 0.2741, 0.25, 0.7989], ["Se", "4c", 0.0847, 0.25, 0.9016], ["Se", "4c", 0.0922, 0.25, 0.3306], ["Se", "4c", 0.2252, 0.25, 0.6172]], "relaxed_in": "r²SCAN+rVV10", "starting_structure": "a guess, made by putting other elements into another crystal's structure, and relaxing or resizing it with learned potentials"}, "values": {"has_imaginary_modes": false, "highest_frequency_cm-1": 414, "optical_frequencies_at_gamma_cm-1": [26, 43, 45, 56, 59, 63, 64, 65, 71, 88, 89, 95, 96, 98, 106, 106, 112, 126, 127, 129, 130, 133, 135, 140, 149, 149, 153, 174, 174, 186, 193, 194, 205, 205, 206, 206, 206, 209, 212, 221, 236, 259, 266, 274, 289, 314, 314, 314, 315, 368, 377, 381, 388, 389, 400, 400, 412], "frequencies_at_zone_boundary_cm-1": {"q = (0, 0, 1/2)": [25, 25, 26, 26, 45, 45, 54, 54, 54, 54, 68, 68, 92, 92, 92, 92, 106, 106, 107, 107, 128, 128, 131, 131, 134, 134, 143, 143, 151, 151, 175, 175, 191, 191, 200, 200, 205, 205, 206, 206, 209, 209, 245, 245, 262, 262, 288, 288, 314, 314, 315, 315, 374, 374, 387, 387, 395, 395, 412, 412], "q = (1/2, 0, 1/2)": [27, 27, 31, 31, 48, 48, 50, 50, 54, 54, 76, 76, 97, 97, 98, 98, 98, 98, 100, 100, 129, 129, 130, 130, 133, 133, 135, 135, 162, 162, 168, 168, 194, 194, 201, 201, 205, 205, 206, 206, 211, 211, 225, 225, 271, 271, 287, 287, 314, 314, 314, 314, 376, 376, 380, 380, 400, 400, 414, 414], "q = (1/2, 0, 0)": [32, 32, 35, 35, 48, 48, 49, 49, 54, 54, 68, 68, 91, 91, 97, 97, 100, 100, 109, 109, 128, 128, 130, 130, 133, 133, 134, 134, 163, 163, 166, 166, 192, 192, 201, 201, 205, 205, 206, 206, 208, 208, 229, 229, 273, 273, 286, 286, 314, 314, 315, 315, 372, 372, 384, 384, 401, 401, 413, 413], "q = (0, 1/2, 0)": [78, 78, 79, 79, 89, 89, 91, 91, 96, 96, 98, 98, 106, 106, 116, 116, 125, 125, 131, 131, 137, 137, 140, 140, 144, 144, 154, 154, 169, 169, 170, 170, 193, 193, 202, 202, 208, 208, 211, 211, 214, 214, 215, 215, 255, 255, 266, 266, 340, 340, 348, 348, 369, 369, 372, 372, 377, 377, 390, 390], "q = (1/2, 1/2, 1/2)": [80, 80, 80, 80, 91, 91, 91, 91, 94, 94, 94, 94, 113, 113, 113, 113, 126, 126, 126, 126, 139, 139, 139, 139, 149, 149, 149, 149, 170, 170, 170, 170, 196, 196, 196, 196, 211, 211, 211, 211, 214, 214, 214, 214, 261, 261, 261, 261, 343, 343, 343, 343, 372, 372, 372, 372, 384, 384, 384, 384], "q = (0, 1/2, 1/2)": [81, 81, 83, 83, 84, 84, 92, 92, 93, 93, 97, 97, 106, 106, 117, 117, 126, 126, 134, 134, 135, 135, 140, 140, 144, 144, 153, 153, 169, 169, 170, 170, 194, 194, 201, 201, 208, 208, 212, 212, 213, 213, 214, 214, 255, 255, 266, 266, 340, 340, 348, 348, 369, 369, 373, 373, 375, 375, 390, 390], "q = (1/2, 1/2, 0)": [82, 82, 82, 82, 88, 88, 88, 88, 95, 95, 95, 95, 111, 111, 111, 111, 129, 129, 129, 129, 138, 138, 138, 138, 149, 149, 149, 149, 169, 169, 169, 169, 196, 196, 196, 196, 211, 211, 211, 211, 214, 214, 214, 214, 261, 261, 261, 261, 343, 343, 343, 343, 370, 370, 370, 370, 384, 384, 384, 384]}, "dispersion_cm-1": {"(ζ, 0, 0)": {"ζ = 0": [0, 0, 0, 26, 43, 45, 56, 59, 63, 64, 65, 71, 88, 89, 95, 96, 98, 106, 106, 112, 127, 127, 129, 129, 133, 135, 140, 149, 149, 153, 174, 175, 186, 193, 194, 205, 205, 206, 206, 206, 209, 212, 221, 241, 266, 274, 285, 289, 314, 314, 314, 315, 368, 377, 381, 388, 400, 400, 412, 412], "ζ = 1/4*": [17, 19, 27, 33, 42, 45, 54, 57, 58, 63, 65, 70, 88, 91, 95, 96, 103, 103, 104, 111, 125, 128, 131, 131, 132, 135, 136, 140, 156, 159, 170, 172, 188, 193, 196, 205, 205, 206, 206, 206, 207, 211, 223, 236, 269, 274, 285, 288, 314, 314, 314, 315, 369, 375, 382, 387, 400, 401, 413, 413], "ζ = 1/2": [32, 32, 35, 35, 48, 48, 49, 49, 54, 54, 68, 68, 91, 91, 97, 97, 100, 100, 109, 109, 128, 128, 130, 130, 133, 133, 134, 134, 163, 163, 166, 166, 192, 192, 201, 201, 205, 205, 206, 206, 208, 208, 229, 229, 273, 273, 286, 286, 314, 314, 315, 315, 372, 372, 384, 384, 401, 401, 413, 413]}, "(0, ζ, 0)": {"ζ = 0": [0, 0, 0, 26, 43, 45, 56, 59, 63, 64, 65, 71, 88, 89, 95, 96, 98, 106, 106, 112, 126, 127, 129, 130, 133, 135, 140, 149, 149, 153, 174, 174, 186, 193, 194, 205, 205, 206, 206, 209, 212, 221, 236, 252, 259, 266, 274, 289, 314, 314, 315, 357, 368, 377, 381, 388, 389, 400, 400, 412], "ζ = 1/4*": [46, 50, 54, 72, 74, 74, 74, 77, 79, 79, 84, 86, 101, 102, 105, 106, 120, 121, 127, 129, 136, 136, 137, 138, 141, 142, 145, 153, 156, 161, 168, 169, 183, 192, 194, 198, 205, 205, 207, 208, 230, 234, 237, 240, 249, 251, 260, 271, 345, 347, 354, 358, 364, 364, 365, 368, 377, 384, 387, 396], "ζ = 1/2": [78, 78, 79, 79, 89, 89, 91, 91, 96, 96, 98, 98, 106, 106, 116, 116, 125, 125, 131, 131, 137, 137, 140, 140, 144, 144, 154, 154, 169, 169, 170, 170, 193, 193, 202, 202, 208, 208, 211, 211, 214, 214, 215, 215, 255, 255, 266, 266, 340, 340, 348, 348, 369, 369, 372, 372, 377, 377, 390, 390]}, "(0, 0, ζ)": {"ζ = 0": [0, 0, 0, 26, 43, 45, 56, 59, 63, 64, 65, 71, 88, 89, 95, 96, 98, 106, 106, 112, 126, 127, 129, 129, 133, 135, 140, 149, 150, 154, 174, 174, 186, 194, 195, 205, 205, 206, 206, 206, 209, 212, 236, 251, 259, 266, 287, 289, 314, 314, 314, 315, 368, 381, 388, 389, 389, 400, 409, 412], "ζ = 1/4*": [13, 15, 22, 30, 35, 50, 55, 56, 57, 61, 67, 70, 89, 93, 93, 94, 99, 106, 106, 112, 127, 129, 129, 129, 133, 135, 140, 148, 149, 153, 175, 175, 188, 193, 196, 205, 205, 205, 206, 206, 207, 211, 239, 250, 260, 264, 288, 289, 314, 314, 314, 315, 370, 379, 387, 389, 392, 399, 410, 412], "ζ = 1/2": [25, 25, 26, 26, 45, 45, 54, 54, 54, 54, 68, 68, 92, 92, 92, 92, 106, 106, 107, 107, 128, 128, 131, 131, 134, 134, 143, 143, 151, 151, 175, 175, 191, 191, 200, 200, 205, 205, 206, 206, 209, 209, 245, 245, 262, 262, 288, 288, 314, 314, 315, 315, 374, 374, 387, 387, 395, 395, 412, 412]}}, "density_of_states": {"bin_width_cm-1": 25, "percent_of_modes": [0, 3, 7, 12, 7, 15, 8, 6, 10, 4, 6, 1, 1, 4, 7, 7, 1]}, "mean_frequency_cm-1": 191, "mean_frequency_by_element_cm-1": {"Sc": 206, "Al": 313, "Se": 145}, "debye_temperature_of_the_mean_frequency_K": 367, "widest_gap_cm-1": 25, "branch_groups": [{"branches": 32, "range_cm-1": [0, 175], "kinetic_energy_percent": {"Se": 84}}, {"branches": 16, "range_cm-1": [183, 289], "kinetic_energy_percent": {"Sc": 53, "Se": 43}}, {"branches": 12, "range_cm-1": [314, 414], "kinetic_energy_percent": {"Al": 77, "Se": 17}}], "zero_point_energy_meV_per_atom": 35.5, "vibrational_free_energy_meV_per_atom": {"50 K": 35, "100 K": 31, "200 K": 13, "298 K": -16, "600 K": -145, "1000 K": -376}, "vibrational_entropy_J_per_K_mol_atoms": {"50 K": 3.7, "100 K": 11.1, "200 K": 23.5, "298 K": 32.3, "600 K": 48.9, "1000 K": 61.4}, "isochoric_heat_capacity_J_per_K_mol_atoms": {"50 K": 7.0, "100 K": 14.5, "200 K": 20.8, "298 K": 22.9, "600 K": 24.4, "1000 K": 24.7}, "isochoric_specific_heat_at_298_K_J_per_g_K": 0.37, "mean_on_site_force_constant_N_per_m": {"Sc": 128, "Al": 174, "Se": 124}, "rms_displacement_along_one_axis_at_298_K_Å": {"Sc": 0.106, "Al": 0.11, "Se": 0.106}, "rms_displacement_along_one_axis_at_0_K_Å": {"Sc": 0.049, "Al": 0.053, "Se": 0.044}, "rms_displacement_by_axis_at_298_K_Å": {"Sc": {"a": 0.115, "b": 0.093, "c": 0.108}, "Al": {"a": 0.118, "b": 0.099, "c": 0.112}, "Se": {"a": 0.11, "b": 0.098, "c": 0.109}}}, "ground_state": {"method": "r²SCAN+rVV10", "program": "dft", "energy_above_hull_meV_per_atom": 0, "magnetic_order": "none"}, "notes_on_the_results": {"notes": ["The optical frequencies at Γ are without the shift of the longitudinal modes, which takes none above the highest.", "The zone's boundary is listed only where a wave doubles the cell. The softest mode there has 77% of its kinetic energy on Se and 15% on Sc, and moves the atoms mostly along b.", "The remaining notes are on the crystal's structure and ground state.", "An estimate puts this formula's other structure higher. It rests on a stored DFT result in the DFT code's r²SCAN, shifted by a fit to the scale of the DFT code's r²SCAN+rVV10. Only the shift depends on a structure that a learned potential relaxed."]}, "run_times": {"this_property": ["r²SCAN+rVV10 single point (20 atoms, 48 k-points): 42 s on 4 vCPUs (Intel Xeon).", "r²SCAN+rVV10 single point, 82 runs: from 13 s (20 atoms, 48 k-points) to 80 s (40 atoms, 24 k-points) on 16 vCPUs, summing to 55 min.", "r²SCAN DFPT permittivity and Born charges with their ground state (20 atoms, 40 k-points, further k-points of its own for the field's response): 84 s on 16 vCPUs (Intel Xeon).", "phonopy, phonon spectrum and thermal properties from given force constants (20 atoms): 6 s on 4 vCPUs (Intel Xeon).", "phonopy, phonon density of states from given force constants (20 atoms): 1 s on 4 vCPUs (Intel Xeon).", "phonopy, phonon dispersion from given force constants (20 atoms): 2 s on 4 vCPUs (Intel Xeon).", "Together these used 15 vCPU-hours."]}}